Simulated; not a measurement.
{"material": "Pm-3n V₃Ge(110) on Pnma CaH₂(100)", "family": "metals on semiconductors and insulators", "design": {"substrate": "CaH2", "film": "V3Ge", "fit": 1}, "method": "One abrupt interface between two stoichiometric slabs in vacuum, at 0 K, with the film strained to the substrate. Indices are on the axes of each space group's standard setting. Each crystal was relaxed beforehand in r²SCAN+rVV10 in VASP. The learned potential PET-MAD ranked its faces and endings, and with D3 chose the arrangement, and but for magnetic metals and some other magnets set the film's thinning and inner displacements and each slab's far face, which DFT holds as they are. r²SCAN+rVV10 in our DFT code (PAW, 480 eV, dipole correction) relaxed up to 6 Å on each side of the interface, and the same atoms of each slab alone, for up to three pairs of endings. The values are those of the pair with the highest work of separation less the cost of its two cuts, which is the potential's less what the bare slabs gain in DFT. Band edges are those of the unstrained bulk crystals in HSE06, plus any spin–orbit shift from r²SCAN in VASP, lined up by the atoms' potentials in each slab's middle, and followed to the interface along any field there.", "check_against_measurements": {"summary": "The barriers were compared with published measurements on 249 pairs, whatever face was measured and with a pair's two barriers related by its measured gap, and were 0.45 eV off for electrons and 0.53 for holes (root mean square), with the largest misses on wide gaps. Their differences between two substrates under one metal beat predicting none, though for electrons only narrowly without the gaps of over 5 eV, but those between two metals on one substrate didn't: they were 0.44 eV off against 0.38, though 70% of those measured at 0.2 eV or more had the right sign. The works were compared with those of 62 pairs, mostly from liquid drops on ceramics or glass and then raised by 28% (the median by which the solid metals' calculated surface energies exceed their liquids' measured surface tensions), and were 0.76 J/m² too high on average, most of all on nitrides, SiC and diamond, and their differences were worse than predicting none (1.04 against 0.54 J/m²). The dipole is unchecked. Where two metals' barriers were calculated to differ by 0.65 eV or more, the measured difference was typically a third of that, so a ranking of metals is the calculation's, and may not hold in real contacts. The 25 electron barriers that were calculated at 0.6 eV or less, with 1.5 eV or more for holes, were 0.5 eV too low on average. About a fifth of the library was added after this comparison: most of its magnets, ordered alloys and semimetals, every crystal of over 24 atoms, and those with Pr, Nd or a noble gas. Eleven electron barriers with those metals, seven of them Cr's, were then 0.77 eV off, or 0.43 without Cr on BN, which was 2.2 eV too low. Three more were stopped unfinished.", "properties": {"electron barrier": {"bar": "missed, with an error in a change of substrate of 0.63 eV, against a bar of 0.40 and 1.31 for predicting no change", "least_change_taken_as_resolved": "0.65 eV"}, "hole barrier": {"bar": "missed, with an error in a change of substrate of 0.80 eV, against a bar of 0.40 and 1.71 for predicting no change", "least_change_taken_as_resolved": "0.8 eV"}}, "failed": {"a barrier's change between two metals on one substrate": "an error of 0.44 eV, against a bar of 0.40 and 0.38 for predicting no change", "work of separation": "an error in a change of 1.04 J/m², against a bar of 0.45 and 0.54 for predicting no change"}}, "known_limit": "Against measurements of liquid metals on crystals with a gap, this method's works of separation did worse than predicting no change. They are those of ideal, clean faces, and can be many times the measured ones, above all on diamond, SiC and nitrides.", "warnings": ["V₃Ge is taken to have no magnetic order, and so has no spin here, whether or not r²SCAN would give it a moment.", "Nothing tests how far the two crystals would react in time, or whether this interface could be grown. Other faces, endings or oxygen contents can give very different values."], "caution": "Some of these results are doubtful; see the notes after them.", "substrate": {"formula": "CaH2", "space_group": "Pnma", "lattice_lengths_A": [5.885, 3.543, 6.763], "face": "(100)", "cells_in_the_ending": 1, "outer_planes_before_relaxing": "H, H at 0.7 Å, Ca₂ at 1.3 Å, H at 1.9 Å", "on_the_relaxed_bare_face": "each element's outermost atom lies at a depth of 0.0 Å for H and 0.8 Å for Ca", "hse06_gap_eV": 4.13, "r2scan_rvv10_gap_without_spin_orbit_coupling_eV": 3.54, "spin_orbit_coupling_included": false, "bare_ionisation_energy_eV": 5.94, "bare_electron_affinity_eV": 1.81}, "film": {"formula": "V3Ge", "space_group": "Pm-3n", "lattice_lengths_A": [4.73, 4.73, 4.73], "face": "(110)", "cells_in_the_ending": 1, "outer_planes_before_relaxing": "V₂, V₂ at 0.8 Å, V₂ at 1.7 Å, Ge₂ at 2.5 Å", "on_the_relaxed_bare_face": "each element's outermost atom lies at a depth of 0.0 Å for V and 2.4 Å for Ge", "note": "The lattice lengths are the unstrained crystal's, and the bare levels the strained film's.", "bare_work_function_eV": 3.81}, "fit": "3 cells of V₃Ge(110) on 4 of CaH₂(100), with [1-10] along [001], in 95.8 Å² and 264 atoms; the film is strained by +1.1% and −0.1% in the plane and −0.4% along its normal", "values": {"electron_barrier_eV": 0.93, "hole_barrier_eV": 3.2, "work_of_separation_J_per_m2": 2.04, "shortest_distance_across_A": 1.79, "interface_dipole_eV": 1.07}, "standard_errors": {}, "definitions": {"electron_barrier_eV": "The substrate's conduction edge less the Fermi level.", "hole_barrier_eV": "The Fermi level less the substrate's valence edge.", "work_of_separation_J_per_m2": "The energy to part the interface into two relaxed slabs, with the film still strained.", "shortest_distance_across_A": "The shortest distance between an atom of the substrate and one of the film.", "interface_dipole_eV": "How far joining raises the film's levels against the substrate's, from where a common vacuum level puts them."}, "search": ["the learned potential PET-MAD, with D3's dispersion, relaxed 32 placings of 3 pairs of endings, and has a work of separation of 2.32 J/m² for this one", "CaH₂ ends, before relaxing and in one cell of its face, in H, H at 0.7 Å, Ca₂ at 1.3 Å, H at 1.9 Å", "V₃Ge ends, before relaxing and in one cell of its face, in V₂, V₂ at 0.8 Å, V₂ at 1.7 Å, Ge₂ at 2.5 Å"], "other_endings": ["in the same DFT with V₃Ge ending in Ge, V₂ at 0.8 Å, V₂ at 1.7 Å, V₂ at 2.5 Å (the cut goes through a plane of Ge₂, and leaves it partly filled, with Ge), which ranks 0.40 J/m² behind: electron barrier 1.80 eV, hole barrier 2.32 eV, dipole +1.09 eV and work of separation 1.64 J/m², with a bare work function of 4.71 eV for V₃Ge and V–H nearest across (its joined cell's furthest atom, of H, moved 1.43 Å; less sure, for a rearranged joined cell and the start of a reaction or of mixing)", "in the same DFT with V₃Ge ending in Ge₂, V₂ at 0.8 Å, V₂ at 1.7 Å, V₂ at 2.5 Å, which ranks 0.78 J/m² behind: electron barrier 2.06 eV, hole barrier 2.07 eV, dipole +1.09 eV and work of separation 1.29 J/m², with a bare work function of 4.97 eV for V₃Ge and Ge–H nearest across (its joined cell's furthest atom, of H, moved 1.22 Å; less sure, for a rearranged joined cell)"], "bonding": "shortest distance across 1.79 Å (V–H, the film's atom first); contacts within 1.17 times their covalent radii and 0.7 Å of both atoms' shortest: V–H 18.8 per nm² at 1.79–1.99 Å, V–Ca 1.0 per nm² at 3.74 Å", "structure": {"cell_A": [[0.0, 6.763, 0.0], [-14.171, 0.0, 0.0], [0.0, 0.0, 48.0]], "symbols": "H H Ca Ca H H H H Ca Ca H H H H Ca Ca H H H H Ca Ca H H H H Ca Ca H H H H Ca Ca H H H H Ca Ca H H H H Ca Ca H H H H Ca Ca H H H H Ca Ca H H H H Ca Ca H H H H Ca Ca H H H H Ca Ca H H H H Ca Ca H H H H Ca Ca H H H H Ca Ca H H H H Ca Ca H H H H Ca Ca H H H H Ca Ca H H H H Ca Ca H H H H Ca Ca H H H H Ca Ca H H H H Ca Ca H H H H Ca Ca H H H H Ca Ca H H H H Ca Ca H H H H Ca Ca H H H H Ca Ca H H Ge Ge V V V V V V Ge Ge V V V V V V Ge Ge V V V V V V Ge Ge V V V V V V Ge Ge V V V V V V Ge Ge V V V V V V Ge Ge V V V V V V Ge Ge V V V V V V Ge Ge V V V V V V Ge Ge V V V V V V Ge Ge V V V V V V Ge Ge V V V V V V", "substrate_atoms": 168, "positions_from_the_learned_potential_A": [[-7.97, 5.53, 7.42], [-7.97, 2.77, 7.66], [-9.74, 4.23, 8.27], [-7.97, 0.72, 8.6], [-9.74, 6.34, 9.15], [-9.74, 2.2, 9.75], [-7.97, 4.6, 10.1], [-7.97, 0.49, 10.83], [-9.74, 5.99, 11.36], [-7.97, 2.64, 11.44], [-9.74, 3.86, 12.05], [-9.74, 1.19, 12.71], [-7.97, 5.57, 13.03], [-7.97, 2.89, 13.71], [-9.74, 4.14, 14.28], [-7.97, 0.76, 14.4], [-9.74, 6.28, 14.97], [-9.74, 2.19, 15.65], [-7.97, 4.57, 15.97], [-7.97, 0.49, 16.66], [-9.74, 6.0, 17.22], [-7.97, 2.62, 17.34], [-9.74, 3.87, 17.91], [-9.74, 1.19, 18.6], [-7.97, 5.57, 18.91], [-7.97, 2.89, 19.6], [-9.74, 4.14, 20.16], [-7.97, 0.76, 20.29], [-9.74, 6.28, 20.85], [-9.74, 2.19, 21.54], [-7.97, 4.57, 21.85], [-7.96, 0.47, 22.55], [-9.72, 5.98, 23.03], [-7.93, 2.6, 23.18], [-9.73, 3.83, 23.63], [-9.7, 1.15, 24.49], [-8.14, 5.57, 24.86], [-8.03, 2.87, 25.44], [-9.81, 4.06, 25.79], [-8.15, 0.78, 26.23], [-10.34, 5.9, 27.1], [-9.27, 3.1, 27.87], [-4.43, 5.53, 7.42], [-4.43, 2.77, 7.66], [-6.2, 4.23, 8.27], [-4.43, 0.72, 8.6], [-6.2, 6.34, 9.15], [-6.2, 2.2, 9.75], [-4.43, 4.6, 10.1], [-4.43, 0.49, 10.83], [-6.2, 5.99, 11.36], [-4.43, 2.64, 11.44], [-6.2, 3.86, 12.05], [-6.2, 1.19, 12.71], [-4.43, 5.57, 13.03], [-4.43, 2.89, 13.71], [-6.2, 4.14, 14.28], [-4.43, 0.76, 14.4], [-6.2, 6.28, 14.97], [-6.2, 2.19, 15.65], [-4.43, 4.57, 15.97], [-4.43, 0.49, 16.66], [-6.2, 6.0, 17.22], [-4.43, 2.62, 17.34], [-6.2, 3.87, 17.91], [-6.2, 1.19, 18.6], [-4.43, 5.57, 18.91], [-4.43, 2.89, 19.6], [-6.2, 4.14, 20.16], [-4.43, 0.76, 20.29], [-6.2, 6.28, 20.85], [-6.2, 2.19, 21.54], [-4.43, 4.57, 21.85], [-4.43, 0.5, 22.59], [-6.2, 6.0, 23.13], [-4.43, 2.65, 23.27], [-6.22, 3.87, 23.86], [-6.26, 1.19, 24.56], [-4.46, 5.62, 24.84], [-4.43, 2.93, 25.53], [-6.32, 4.08, 26.16], [-4.47, 0.76, 26.21], [-6.33, 6.29, 26.73], [-4.63, 3.01, 27.9], [-0.88, 5.53, 7.42], [-0.89, 2.77, 7.66], [-2.66, 4.23, 8.27], [-0.89, 0.72, 8.6], [-2.66, 6.34, 9.15], [-2.66, 2.2, 9.75], [-0.89, 4.6, 10.1], [-0.89, 0.49, 10.83], [-2.66, 5.99, 11.36], [-0.89, 2.64, 11.44], [-2.66, 3.86, 12.05], [-2.66, 1.19, 12.71], [-0.89, 5.57, 13.03], [-0.89, 2.89, 13.71], [-2.66, 4.14, 14.28], [-0.89, 0.76, 14.4], [-2.66, 6.28, 14.97], [-2.66, 2.19, 15.65], [-0.89, 4.57, 15.97], [-0.89, 0.49, 16.66], [-2.66, 6.0, 17.22], [-0.89, 2.62, 17.34], [-2.66, 3.87, 17.91], [-2.66, 1.19, 18.6], [-0.89, 5.57, 18.91], [-0.89, 2.89, 19.6], [-2.66, 4.14, 20.16], [-0.89, 0.76, 20.29], [-2.66, 6.28, 20.85], [-2.66, 2.19, 21.54], [-0.89, 4.57, 21.85], [-0.89, 0.47, 22.56], [-2.67, 6.01, 23.14], [-0.93, 2.6, 23.21], [-2.64, 3.88, 23.87], [-2.62, 1.19, 24.55], [-0.71, 5.55, 24.87], [-0.83, 2.85, 25.47], [-2.55, 4.08, 26.18], [-0.68, 0.73, 26.24], [-2.57, 6.32, 26.69], [-2.28, 1.73, 27.85], [-11.51, 5.53, 7.42], [-11.51, 2.77, 7.66], [-13.28, 4.23, 8.27], [-11.51, 0.72, 8.6], [-13.29, 6.34, 9.15], [-13.28, 2.2, 9.75], [-11.52, 4.6, 10.1], [-11.52, 0.49, 10.83], [-13.29, 5.99, 11.36], [-11.51, 2.64, 11.44], [-13.29, 3.86, 12.05], [-13.29, 1.19, 12.71], [-11.51, 5.57, 13.03], [-11.51, 2.89, 13.71], [-13.29, 4.14, 14.28], [-11.51, 0.76, 14.4], [-13.29, 6.28, 14.97], [-13.29, 2.19, 15.65], [-11.51, 4.57, 15.97], [-11.51, 0.49, 16.66], [-13.29, 6.0, 17.22], [-11.51, 2.62, 17.34], [-13.29, 3.87, 17.91], [-13.29, 1.19, 18.6], [-11.51, 5.57, 18.91], [-11.51, 2.89, 19.6], [-13.29, 4.14, 20.16], [-11.51, 0.76, 20.29], [-13.29, 6.28, 20.85], [-13.29, 2.19, 21.54], [-11.51, 4.57, 21.85], [-11.52, 0.47, 22.59], [-13.31, 5.97, 23.05], [-11.52, 2.65, 23.05], [-13.29, 3.82, 23.68], [-13.31, 1.13, 24.51], [-11.5, 5.5, 24.69], [-11.5, 2.86, 25.25], [-13.2, 4.03, 25.86], [-11.5, 0.77, 25.82], [-13.02, 5.95, 27.1], [-14.06, 3.1, 27.88], [-2.23, 3.99, 40.58], [-4.59, 0.7, 40.57], [-4.59, 3.27, 39.89], [-2.23, 1.43, 39.9], [-3.41, 5.73, 39.03], [-5.77, 5.73, 39.03], [-4.59, 1.59, 38.2], [-2.23, 3.1, 38.2], [-2.23, 0.64, 37.38], [-4.59, 4.05, 37.38], [-4.59, 6.56, 36.58], [-2.23, 4.9, 36.58], [-3.41, 2.34, 35.73], [-5.77, 2.34, 35.73], [-4.59, 4.89, 34.9], [-2.23, 6.56, 34.9], [-2.23, 4.03, 34.07], [-4.59, 0.65, 34.07], [-4.59, 3.17, 33.31], [-2.22, 1.51, 33.29], [-3.4, 5.72, 32.45], [-5.77, 5.72, 32.46], [-4.59, 1.49, 31.6], [-2.21, 3.2, 31.57], [-2.23, 0.66, 30.85], [-4.6, 3.99, 30.9], [-4.58, 6.49, 29.93], [-2.22, 4.92, 29.85], [-3.44, 2.32, 29.21], [-5.82, 2.32, 29.19], [-4.45, 4.79, 28.53], [-2.43, 6.65, 28.42], [-6.95, 3.99, 40.58], [-9.32, 0.7, 40.57], [-9.32, 3.27, 39.89], [-6.96, 1.43, 39.9], [-8.14, 5.73, 39.03], [-10.49, 5.73, 39.03], [-9.32, 1.59, 38.2], [-6.95, 3.1, 38.2], [-6.95, 0.64, 37.38], [-9.32, 4.05, 37.38], [-9.32, 6.56, 36.58], [-6.95, 4.9, 36.58], [-8.13, 2.34, 35.73], [-10.49, 2.34, 35.73], [-9.31, 4.89, 34.9], [-6.95, 6.56, 34.9], [-6.95, 4.03, 34.07], [-9.31, 0.65, 34.07], [-9.32, 3.18, 33.27], [-6.95, 1.51, 33.29], [-8.14, 5.72, 32.45], [-10.5, 5.73, 32.43], [-9.32, 1.49, 31.55], [-6.98, 3.21, 31.57], [-6.95, 0.66, 30.86], [-9.33, 4.04, 30.82], [-9.25, 6.56, 29.84], [-6.94, 4.93, 29.82], [-8.11, 2.39, 29.2], [-10.48, 2.34, 29.11], [-9.36, 5.01, 28.44], [-6.63, 6.64, 28.46], [-11.68, 3.99, 40.58], [-14.04, 0.7, 40.57], [-14.04, 3.27, 39.89], [-11.68, 1.43, 39.9], [-12.86, 5.73, 39.03], [-1.05, 5.73, 39.03], [-14.04, 1.59, 38.2], [-11.68, 3.1, 38.2], [-11.68, 0.64, 37.38], [-14.04, 4.05, 37.38], [-14.04, 6.56, 36.58], [-11.68, 4.9, 36.58], [-12.86, 2.34, 35.73], [-1.05, 2.34, 35.73], [-14.04, 4.89, 34.9], [-11.68, 6.56, 34.9], [-11.68, 4.03, 34.07], [-14.04, 0.65, 34.07], [-14.03, 3.18, 33.28], [-11.68, 1.5, 33.26], [-12.85, 5.73, 32.43], [-1.04, 5.72, 32.44], [-14.03, 1.49, 31.55], [-11.67, 3.18, 31.55], [-11.67, 0.66, 30.78], [-14.02, 4.02, 30.83], [-14.09, 6.55, 29.85], [-11.68, 4.93, 29.86], [-12.85, 2.33, 29.11], [-1.06, 2.39, 29.2], [-14.04, 5.0, 28.45], [-11.7, 6.5, 28.37]], "relaxed_positions_A": [[-7.97, 5.53, 7.42], [-7.97, 2.77, 7.66], [-9.74, 4.23, 8.27], [-7.97, 0.72, 8.6], [-9.74, 6.34, 9.15], [-9.74, 2.2, 9.75], [-7.97, 4.6, 10.1], [-7.97, 0.49, 10.83], [-9.74, 5.99, 11.36], [-7.97, 2.64, 11.44], [-9.74, 3.86, 12.05], [-9.74, 1.19, 12.71], [-7.97, 5.57, 13.03], [-7.97, 2.89, 13.71], [-9.74, 4.14, 14.28], [-7.97, 0.76, 14.4], [-9.74, 6.28, 14.97], [-9.74, 2.19, 15.65], [-7.97, 4.57, 15.97], [-7.97, 0.49, 16.66], [-9.74, 6.0, 17.22], [-7.97, 2.62, 17.34], [-9.74, 3.87, 17.91], [-9.74, 1.19, 18.6], [-7.97, 5.57, 18.91], [-7.97, 2.89, 19.6], [-9.74, 4.14, 20.16], [-7.97, 0.76, 20.29], [-9.74, 6.28, 20.85], [-9.74, 2.19, 21.54], [-7.97, 4.57, 21.85], [-7.97, 0.47, 22.53], [-9.72, 5.97, 23.04], [-7.93, 2.6, 23.22], [-9.74, 3.82, 23.64], [-9.73, 1.15, 24.46], [-8.19, 5.56, 24.82], [-8.04, 2.85, 25.46], [-9.81, 4.05, 25.83], [-8.17, 0.73, 26.23], [-10.31, 5.96, 27.11], [-9.29, 3.13, 27.91], [-4.43, 5.53, 7.42], [-4.43, 2.77, 7.66], [-6.2, 4.23, 8.27], [-4.43, 0.72, 8.6], [-6.2, 6.34, 9.15], [-6.2, 2.2, 9.75], [-4.43, 4.6, 10.1], [-4.43, 0.49, 10.83], [-6.2, 5.99, 11.36], [-4.43, 2.64, 11.44], [-6.2, 3.86, 12.05], [-6.2, 1.19, 12.71], [-4.43, 5.57, 13.03], [-4.43, 2.89, 13.71], [-6.2, 4.14, 14.28], [-4.43, 0.76, 14.4], [-6.2, 6.28, 14.97], [-6.2, 2.19, 15.65], [-4.43, 4.57, 15.97], [-4.43, 0.49, 16.66], [-6.2, 6.0, 17.22], [-4.43, 2.62, 17.34], [-6.2, 3.87, 17.91], [-6.2, 1.19, 18.6], [-4.43, 5.57, 18.91], [-4.43, 2.89, 19.6], [-6.2, 4.14, 20.16], [-4.43, 0.76, 20.29], [-6.2, 6.28, 20.85], [-6.2, 2.19, 21.54], [-4.43, 4.57, 21.85], [-4.44, 0.51, 22.56], [-6.19, 6.01, 23.14], [-4.43, 2.66, 23.3], [-6.23, 3.89, 23.86], [-6.27, 1.21, 24.5], [-4.46, 5.64, 24.78], [-4.43, 2.93, 25.54], [-6.32, 4.07, 26.21], [-4.5, 0.76, 26.21], [-6.35, 6.3, 26.7], [-4.59, 3.1, 27.95], [-0.88, 5.53, 7.42], [-0.89, 2.77, 7.66], [-2.66, 4.23, 8.27], [-0.89, 0.72, 8.6], [-2.66, 6.34, 9.15], [-2.66, 2.2, 9.75], [-0.89, 4.6, 10.1], [-0.89, 0.49, 10.83], [-2.66, 5.99, 11.36], [-0.89, 2.64, 11.44], [-2.66, 3.86, 12.05], [-2.66, 1.19, 12.71], [-0.89, 5.57, 13.03], [-0.89, 2.89, 13.71], [-2.66, 4.14, 14.28], [-0.89, 0.76, 14.4], [-2.66, 6.28, 14.97], [-2.66, 2.19, 15.65], [-0.89, 4.57, 15.97], [-0.89, 0.49, 16.66], [-2.66, 6.0, 17.22], [-0.89, 2.62, 17.34], [-2.66, 3.87, 17.91], [-2.66, 1.19, 18.6], [-0.89, 5.57, 18.91], [-0.89, 2.89, 19.6], [-2.66, 4.14, 20.16], [-0.89, 0.76, 20.29], [-2.66, 6.28, 20.85], [-2.66, 2.19, 21.54], [-0.89, 4.57, 21.85], [-0.89, 0.48, 22.54], [-2.68, 6.02, 23.14], [-0.94, 2.6, 23.24], [-2.63, 3.9, 23.87], [-2.62, 1.21, 24.5], [-0.7, 5.56, 24.84], [-0.85, 2.84, 25.51], [-2.57, 4.12, 26.23], [-0.71, 0.7, 26.26], [-2.6, 6.34, 26.66], [-2.26, 1.73, 27.86], [-11.51, 5.53, 7.42], [-11.51, 2.77, 7.66], [-13.28, 4.23, 8.27], [-11.51, 0.72, 8.6], [-13.29, 6.34, 9.15], [-13.28, 2.2, 9.75], [-11.52, 4.6, 10.1], [-11.52, 0.49, 10.83], [-13.29, 5.99, 11.36], [-11.51, 2.64, 11.44], [-13.29, 3.86, 12.05], [-13.29, 1.19, 12.71], [-11.51, 5.57, 13.03], [-11.51, 2.89, 13.71], [-13.29, 4.14, 14.28], [-11.51, 0.76, 14.4], [-13.29, 6.28, 14.97], [-13.29, 2.19, 15.65], [-11.51, 4.57, 15.97], [-11.51, 0.49, 16.66], [-13.29, 6.0, 17.22], [-11.51, 2.62, 17.34], [-13.29, 3.87, 17.91], [-13.29, 1.19, 18.6], [-11.51, 5.57, 18.91], [-11.51, 2.89, 19.6], [-13.29, 4.14, 20.16], [-11.51, 0.76, 20.29], [-13.29, 6.28, 20.85], [-13.29, 2.19, 21.54], [-11.51, 4.57, 21.85], [-11.52, 0.47, 22.6], [-13.32, 5.96, 23.05], [-11.52, 2.65, 23.07], [-13.29, 3.81, 23.69], [-13.32, 1.14, 24.49], [-11.52, 5.47, 24.68], [-11.5, 2.83, 25.29], [-13.21, 4.01, 25.9], [-11.51, 0.72, 25.79], [-12.98, 6.0, 27.09], [-14.02, 3.13, 27.93], [-2.21, 4.0, 40.64], [-4.58, 0.71, 40.64], [-4.57, 3.28, 39.96], [-2.21, 1.43, 39.96], [-3.39, 5.73, 39.1], [-5.75, 5.73, 39.1], [-4.57, 1.6, 38.26], [-2.21, 3.11, 38.27], [-2.21, 0.65, 37.44], [-4.58, 4.05, 37.44], [-4.57, 6.57, 36.65], [-2.21, 4.9, 36.64], [-3.39, 2.35, 35.8], [-5.75, 2.35, 35.8], [-4.57, 4.89, 34.97], [-2.21, 6.57, 34.97], [-2.21, 4.04, 34.14], [-4.57, 0.66, 34.14], [-4.58, 3.18, 33.34], [-2.2, 1.51, 33.33], [-3.39, 5.73, 32.52], [-5.76, 5.73, 32.53], [-4.57, 1.5, 31.65], [-2.21, 3.2, 31.62], [-2.21, 0.66, 30.88], [-4.58, 4.03, 30.93], [-4.59, 6.54, 29.97], [-2.19, 4.9, 29.87], [-3.43, 2.35, 29.26], [-5.8, 2.37, 29.26], [-4.48, 4.88, 28.56], [-2.52, 6.66, 28.42], [-6.94, 4.0, 40.64], [-9.3, 0.71, 40.64], [-9.3, 3.28, 39.96], [-6.94, 1.43, 39.96], [-8.12, 5.73, 39.1], [-10.48, 5.73, 39.1], [-9.3, 1.6, 38.26], [-6.94, 3.11, 38.27], [-6.94, 0.65, 37.44], [-9.3, 4.05, 37.44], [-9.3, 6.57, 36.65], [-6.94, 4.9, 36.64], [-8.12, 2.35, 35.8], [-10.48, 2.35, 35.8], [-9.3, 4.89, 34.97], [-6.94, 6.57, 34.97], [-6.94, 4.04, 34.14], [-9.3, 0.66, 34.14], [-9.3, 3.18, 33.32], [-6.95, 1.51, 33.34], [-8.12, 5.73, 32.51], [-10.48, 5.74, 32.5], [-9.3, 1.48, 31.59], [-6.95, 3.2, 31.64], [-6.93, 0.67, 30.89], [-9.3, 4.03, 30.88], [-9.24, 6.56, 29.89], [-6.96, 4.92, 29.89], [-8.09, 2.39, 29.23], [-10.47, 2.37, 29.18], [-9.37, 5.03, 28.49], [-6.59, 6.67, 28.45], [-11.66, 4.0, 40.64], [-14.02, 0.71, 40.64], [-14.02, 3.28, 39.96], [-11.66, 1.43, 39.96], [-12.84, 5.73, 39.1], [-1.03, 5.73, 39.1], [-14.02, 1.6, 38.26], [-11.66, 3.11, 38.27], [-11.66, 0.65, 37.44], [-14.02, 4.05, 37.44], [-14.02, 6.57, 36.65], [-11.66, 4.9, 36.64], [-12.84, 2.35, 35.8], [-1.03, 2.35, 35.8], [-14.02, 4.89, 34.97], [-11.66, 6.57, 34.97], [-11.66, 4.04, 34.14], [-14.02, 0.66, 34.14], [-14.02, 3.19, 33.32], [-11.66, 1.5, 33.3], [-12.84, 5.73, 32.5], [-1.02, 5.73, 32.52], [-14.01, 1.49, 31.58], [-11.66, 3.19, 31.61], [-11.65, 0.65, 30.82], [-14.02, 4.04, 30.88], [-14.06, 6.56, 29.89], [-11.65, 4.91, 29.92], [-12.84, 2.35, 29.19], [-1.04, 2.43, 29.24], [-13.96, 5.03, 28.49], [-11.67, 6.49, 28.41]], "largest_force_eV_per_A": 0.072}, "notes_on_the_results": {"warnings": ["The joined cell has rearranged, moving an atom of H in CaH₂ by 1.9 Å, and another search could end elsewhere.", "The crystals have begun to react or mix, and the values include that. These atoms have lost at least half of their shortest bonds to their own crystal, and are bonded to the other: 1 H of CaH₂ (from Ca to V)."]}, "run_times": ["structure search with the learned potential PET-MAD and D3 (264 atoms): 484 s on 16 vCPUs (Intel Xeon).", "r²SCAN+rVV10 potentials and edges of a bulk crystal in our DFT code (12 atoms): 4 s on 16 vCPUs (AMD EPYC).", "HSE06 band edges of a bulk crystal in our DFT code (12 atoms): 5 s on 16 vCPUs (AMD EPYC).", "r²SCAN+rVV10 relaxation of a slab in our DFT code, 7 runs (96 to 264 atoms): 192 to 2,327 s each on 16 vCPUs (Intel Xeon).", "r²SCAN+rVV10 single point of a slab in our DFT code, 3 runs (264 atoms): 260 to 405 s each on 60 vCPUs (AMD EPYC, Intel Xeon).", "r²SCAN+rVV10 single point of a slab in our DFT code, 4 runs (96 to 168 atoms): 78 to 247 s each on 16 vCPUs (Intel Xeon)."]}